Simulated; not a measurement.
{"property": "nucleation of a metal on a surface: a small cluster, flat against heaped", "metal": "Bi", "atoms": 2, "substrate": "bare RuO₂(110)", "series": ["Bi clusters on bare RuO₂(110), by the number of atoms", "Clusters of 2 atoms on bare RuO₂(110), by the metal", "Clusters of 2 Bi atoms, by the substrate"], "slab": "The slab was cut from the bulk crystal, with 3 trilayers. The lowest is held at the bulk's places. Its cell has 108 atoms. This slab's lowest state is magnetic in r²SCAN+rVV10, and more weakly so in RPBE, which wasn't checked against a measurement.", "method": "Plane-wave PAW DFT, with a dipole correction, a 3×3 k-mesh and 0.15 eV of Gaussian smearing, from which the energies are extrapolated to none. PBEsol (cutoff 510 eV) chose the structures. r²SCAN+rVV10 (570 eV) and RPBE (510 eV) relaxed those again wherever they give a value, with no wider search. All are on r²SCAN+rVV10's lattice. In the DFT code each final energy had a search for lower electronic states with collinear spins, which doesn't try every magnetic order. There is no spin–orbit, zero-point or thermal term, and no vibrations were calculated. The free atom is in each method's lowest state, which needn't be the real atom's.", "search": "The learned potentials PET-MAD-S v1.6.0 and PET-OMat-S v1.0.0 (with D3) and a third one relaxed 350 random, grown and altered starts, and any that split or came within 4.3 Å of its periodic image was dropped. PBEsol at 450 eV on a 2×2 k-mesh shifted off Γ began to relax 11 of their low structures, and went on with 5, of which 3 had the full settings. A potential also chose some of the relaxations' steps, but every structure here ends on DFT's own forces (at most 0.06 eV/Å, or 0.08 in the other relaxed methods).", "definitions": "A cluster is heaped if an atom sits on top of others, or stands over 1.2 Å above one and clearly further from the slab, so an upright one counts. Any other is called flat, and can be tilted, puckered or even three-dimensional. Either may be a saddle. One under which a bond of the slab has parted counts apart, as reacted. Reactions, alloying and defects weren't searched for. But for their difference, the energies are of the lower of flat and heaped, and a positive binding is a gain.", "known_errors": "This method missed our own marks against measurements. In r²SCAN+rVV10, dimers' binding on metals had a median error of 47% (0.09 eV; always guessing the measured median gives 34%), too strong in 6 of 14, with the right sign in 10 of 11 changes over 0.1 eV. Lone atoms' binding, nearly all on metals, had a median error of 26% (0.53 eV; always guessing the measured median gives 15%), too strong in 21 of 26, with the right sign in 48 of 62 changes over 0.1 eV. Whether the flat cluster of six is the lower gave the observed wetting in 50 of 59 pairs, and wrongly said 'wets' in 9 and 'does not wet' in 0, while guessing that metals alone are wetted gets 50. No nitride, silica or passivated face was among these. A search of twice the effort from another seed, on 25 random pairs of this sort, ended over 0.1 eV lower for 8 of 129 structures and as much higher for 1 (by at most 1.2 eV, or 11% of that one's binding against free atoms). It found 6 forms that the first hadn't, and missed 3. With a denser mesh (and a metal one layer thicker) or a wider sheet, the binding per atom of 12 clusters of four against free atoms moved by at most 0.09 eV (2%). Heaped less flat moved by at most 0.11 eV (10% of its mean size), but for one case whose new search missed the lowest heap, by 2.0 eV.", "doubts": ["Some of these results are doubtful; see the notes after them."], "energies_eV": {"binding per atom, against lone adatoms": {"PBEsol": 0.46, "r²SCAN+rVV10": 0.45, "RPBE": 0.55}, "binding of the last atom, against a lone adatom": {"PBEsol": 0.91, "r²SCAN+rVV10": 0.9, "RPBE": 1.1}, "binding per atom, against free atoms": {"PBEsol": 3.18, "r²SCAN+rVV10": 2.9, "RPBE": 2.25}}, "agreement_on_the_sign": {"binding per atom, against lone adatoms": "all 3 methods agree"}, "forms_not_found": {"heaped": "Of the heaped structures that PBEsol followed, 2 became flat."}, "structures_in_PBEsol": {"surface_cell_ang": [[11.25, 0.0], [-4.16, 10.45]], "flat": {"shape": "a line", "raised_atoms": 0, "distances_between_neighbours_ang": [3.05], "each_atom's_nearest_in_the_slab_ang": ["O 2.18", "O 2.18"], "heights_over_the_clean_slab's_highest_atom_but_H_ang": [1.34, 1.34], "largest_move_of_a_slab_atom_but_H_ang": 0.21, "bader_charge_e": 1.19, "atoms'_Hirshfeld_moments_muB": [0.0, 0.0], "moment_of_the_cell_muB": 1.8, "work_function_eV": 4.69, "binding_within_the_cluster_lifted_off_and_frozen_eV": 2.31, "binding_of_that_frozen_cluster_to_the_slab_eV": 4.05, "distance_to_its_periodic_image_ang": 8.9, "atoms_from_its_middle_ang": ["Bi -1.26 0.85 0.00", "Bi 1.26 -0.85 0.00"], "nearest_slab_atoms_ang": ["O 0.27 -2.36 -1.22", "O -2.30 -0.62 -1.23", "Ru 1.94 0.09 -2.54", "Ru -0.64 1.84 -2.54", "O -0.04 -0.05 -2.59", "O -2.62 1.73 -2.55", "O 2.57 -1.79 -2.55"]}}, "lone_adatom": {"binding_against_the_free_atom_eV": {"PBEsol": 2.73, "r²SCAN+rVV10": 2.45, "RPBE": 1.7}, "in_PBEsol": {"each_atom's_nearest_in_the_slab_ang": ["O 2.13, O 2.25"], "heights_over_the_clean_slab's_highest_atom_but_H_ang": [1.01], "largest_move_of_a_slab_atom_but_H_ang": 0.27, "bader_charge_e": 1.07, "atoms'_Hirshfeld_moments_muB": [0.0], "moment_of_the_cell_muB": 5.1, "work_function_eV": 4.62}}, "free_atom's_unpaired_electrons": {"PBEsol": 3.0, "r²SCAN+rVV10": 3.0, "RPBE": 3.0}, "clean_slab_in_PBEsol": {"work_function_eV": 5.39}, "notes_on_the_results": {"doubts": ["Under the flat cluster, the slab's own moment changed by -5 μB in PBEsol.", "The clean slab is magnetic in PBEsol, r²SCAN+rVV10 and RPBE, which may be an artefact, and the energies there include whatever of that magnetism the metal quenches."]}, "run_times": ["relaxations with a learned potential, and not DFT, 5 runs (109 to 110 atoms): 1 to 16 s each on one shared H100.", "search for a cluster's structures on the learned potential PET-MAD-S v1.6.0, 2 runs (109 to 110 atoms): 449 to 813 s each on 8 vCPUs (AMD EPYC).", "search for a cluster's structures on the learned potential PET-OMat-S v1.0.0, 2 runs (109 to 110 atoms): 217 to 315 s each on 8 vCPUs (AMD EPYC, Intel Xeon).", "PBEsol points of a first look at a cluster, in the DFT code, 10 runs (109 to 110 atoms): 13 to 23 s each on one H100.", "PBEsol points of a first look at a cluster (first steps chosen on PET-MAD-S v1.6.0, corrected to them), in the DFT code, 5 runs (109 to 110 atoms): 22 to 27 s each on one H100.", "PBEsol points of a first look at a cluster (first steps chosen on PET-OMat-S v1.0.0, corrected to them), in the DFT code, 4 runs (109 to 110 atoms): 21 to 25 s each on one H100.", "PBEsol points that relax a cluster (first steps chosen on PET-OMat-S v1.0.0, corrected to them), in the DFT code, 2 runs (110 atoms): 45 to 72 s each on one H100.", "PBEsol points that relax a cluster, in the DFT code (110 atoms): 28 s on one H100.", "PBEsol points that relax a cluster, with the search for lower states (first steps chosen on PET-MAD-S v1.6.0, corrected to them), in the DFT code, 2 runs (109 to 110 atoms): 47 to 50 s each on one H100.", "PBEsol points that relax a cluster, with the search for lower states, in the DFT code, 3 runs (110 atoms): 82 to 146 s each on one H100.", "PBEsol points that relax a cluster, with the search for lower states (first steps chosen on PET-OMat-S v1.0.0, corrected to them), in the DFT code (110 atoms): 164 s on one H100.", "r²SCAN+rVV10 points that relax a cluster, with the search for lower states, in the DFT code (110 atoms): 78 s on one H100.", "RPBE points that relax a cluster, with the search for lower states, in the DFT code (110 atoms): 92 s on one H100.", "PBEsol single points of a cluster lifted off its slab, with the search for lower states, in the DFT code (2 atoms): 10 s on one H100.", "r²SCAN+rVV10 relaxation of a clean slab (108 atoms): 725 s on 16 vCPUs (AMD EPYC).", "PBEsol relaxation of a clean slab, 2 runs (108 atoms): 105 to 591 s each on 16 vCPUs (AMD EPYC).", "test of whether clusters break a slab's bonds, on the learned potential PET-MAD-S v1.6.0 (112 atoms): 163 s on 4 vCPUs (Intel Xeon).", "test of whether clusters break a slab's bonds, on the learned potential PET-OMat-S v1.0.0 (112 atoms): 177 s on 4 vCPUs (AMD EPYC).", "drawing of a cluster's random starts, 14 runs (109 to 114 atoms): 2 to 3 s each on 4 vCPUs (AMD EPYC, Intel Xeon).", "r²SCAN+rVV10 points that relax a cluster, with the search for lower states (first steps chosen on PET-MAD-S v1.6.0, corrected to them), in the DFT code (109 atoms): 77 s on one H100.", "RPBE relaxation of a clean slab, 2 runs (108 atoms): 111 to 871 s each on 16 vCPUs (AMD EPYC, Intel Xeon).", "RPBE points that relax a cluster, with the search for lower states (first steps chosen on PET-MAD-S v1.6.0, corrected to them), in the DFT code (109 atoms): 57 s on one H100.", "PBEsol single point of a clean slab, with the search for lower states, in the DFT code (108 atoms): 368 s on 16 vCPUs (AMD EPYC).", "PBEsol states of a free atom in the DFT code (1 atoms): 16 s on 8 vCPUs (AMD EPYC).", "r²SCAN+rVV10 single point of a clean slab, with the search for lower states, in the DFT code (108 atoms): 645 s on 16 vCPUs (AMD EPYC).", "r²SCAN+rVV10 states of a free atom in the DFT code (1 atoms): 66 s on 8 vCPUs (AMD EPYC).", "RPBE single point of a clean slab, with the search for lower states, in the DFT code (108 atoms): 355 s on 16 vCPUs (AMD EPYC).", "RPBE states of a free atom in the DFT code (1 atoms): 24 s on 8 vCPUs (AMD EPYC)."]}